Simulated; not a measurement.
{"material": "Fm-3m HfN(100) on I4/mmm Na₄OI₂(001)", "family": "metals on semiconductors and insulators", "design": {"substrate": "Na4OI2", "film": "HfN", "fit": 1}, "method": "One abrupt interface between two stoichiometric slabs in vacuum, at 0 K, with the film strained to the substrate. Each crystal was relaxed beforehand in r²SCAN+rVV10 in VASP. The learned potential PET-MAD ranked its faces and endings, and with D3 chose the arrangement, and but for a ferromagnet set the film's thinning and inner displacements and each slab's far face, which DFT holds as they are. r²SCAN+rVV10 in our DFT code (PAW, 480 eV, dipole correction) relaxed up to 6 Å on each side of the interface, and the same atoms of each slab alone, for up to three pairs of endings. The values are those of the pair with the highest work of separation less what its two cuts cost in the potential. Band edges are those of the unstrained bulk crystals in HSE06, plus any spin–orbit shift from r²SCAN in VASP, lined up by the atoms' potentials in each slab's middle, and followed to the interface along any field there.", "check_against_measurements": {"summary": "The barriers were compared with published measurements on 249 pairs, whatever face was measured and with a pair's two barriers related by its measured gap, and were 0.45 eV off for electrons and 0.53 for holes (root mean square), with the largest misses on wide gaps. Their differences between two substrates under one metal beat predicting none, though for electrons only narrowly without the gaps of over 5 eV, but those between two metals on one substrate didn't: they were 0.44 eV off against 0.38, though 70% of those measured at 0.2 eV or more had the right sign. The works were compared with those of 62 pairs, mostly from liquid drops on ceramics or glass and then raised by 28% (the median by which the solid metals' calculated surface energies exceed their liquids' measured surface tensions), and were 0.76 J/m² too high on average, most of all on nitrides, SiC and diamond, and their differences were worse than predicting none (1.04 against 0.54 J/m²). The dipole is unchecked. Where two metals' barriers were calculated to differ by 0.65 eV or more, the measured difference was typically a third of that, so a ranking of metals is the calculation's, and may not hold in real contacts. The 25 electron barriers that were calculated at 0.6 eV or less, with 1.5 eV or more for holes, were 0.5 eV too low on average. About a fifth of the library was added after this comparison: most of its magnets, ordered alloys and semimetals, every crystal of over 24 atoms, and those with Pr, Nd or a noble gas. Eleven electron barriers with those metals, seven of them Cr's, were then 0.77 eV off, or 0.43 without Cr on BN, which was 2.2 eV too low. Three more were stopped unfinished.", "properties": {"electron barrier": {"bar": "missed, with an error in a change of substrate of 0.63 eV, against a bar of 0.40 and 1.31 for predicting no change", "least_change_taken_as_resolved": "0.65 eV"}, "hole barrier": {"bar": "missed, with an error in a change of substrate of 0.80 eV, against a bar of 0.40 and 1.71 for predicting no change", "least_change_taken_as_resolved": "0.8 eV"}}, "failed": {"a barrier's change between two metals on one substrate": "an error of 0.44 eV, against a bar of 0.40 and 0.38 for predicting no change", "work of separation": "an error in a change of 1.04 J/m², against a bar of 0.45 and 0.54 for predicting no change"}}, "known_limit": "Against measurements of liquid metals on crystals with a gap, this method's works of separation did worse than predicting no change. They are those of ideal, clean faces, and can be many times the measured ones, above all on diamond, SiC and nitrides. Our DFT code often warns that a k-mesh, which is shifted off Γ, lacks the crystal's symmetry. For 107 bulk crystals with that warning, the HSE06 gaps were within 0.1 eV of VASP's. Its effect on the slabs is untested.", "warnings": ["Nothing tests whether the two crystals would react, or whether this interface could be grown. Other faces, endings or oxygen contents can give very different values."], "substrate": {"formula": "Na4OI2", "space_group": "I4/mmm", "lattice_lengths_A": [4.601, 4.601, 15.753], "face": "(001)", "cells_in_the_ending": 1, "outer_planes_before_relaxing": "NaI, Na₂O at 2.4 Å", "hse06_gap_eV": 3.72, "spin_orbit_coupling_included": true, "bare_ionisation_energy_eV": 5.36, "bare_electron_affinity_eV": 1.63}, "film": {"formula": "HfN", "space_group": "Fm-3m", "lattice_lengths_A": [4.514, 4.514, 4.514], "face": "(100)", "cells_in_the_ending": 1, "outer_planes_before_relaxing": "HfN, HfN at 2.3 Å", "bare_work_function_eV": 2.19}, "fit": "2 cells of HfN(100) on 1 of Na₄OI₂(001), with [010] along [010], in 21.2 Å² and 45 atoms; the film is strained by +1.9% and +1.9% in the plane and −0.4% along its normal", "values": {"electron_barrier_eV": 0.12, "hole_barrier_eV": 3.61, "work_of_separation_J_per_m2": 0.44, "shortest_distance_across_A": 3.25, "interface_dipole_eV": 0.44}, "standard_errors": {}, "definitions": {"electron_barrier_eV": "The substrate's conduction edge less the Fermi level.", "hole_barrier_eV": "The Fermi level less the substrate's valence edge.", "work_of_separation_J_per_m2": "The energy to part the interface into two relaxed slabs, with the film still strained.", "shortest_distance_across_A": "The shortest distance between an atom of the substrate and one of the film.", "interface_dipole_eV": "How far joining raises the film's levels against the substrate's, from where a common vacuum level puts them."}, "search": ["the learned potential PET-MAD, with D3's dispersion, relaxed 32 placings, and has a work of separation of 0.55 J/m² for this one", "Na₄OI₂ ends, before relaxing and in one cell of its face, in NaI, Na₂O at 2.4 Å", "HfN ends, before relaxing and in one cell of its face, in HfN, HfN at 2.3 Å"], "other_endings": [], "bonding": "shortest distance across 3.25 Å (Hf–I, the film's atom first); contacts within 1.17 times their covalent radii and 0.7 Å of both atoms' shortest: Hf–I 4.7 per nm² at 3.25 Å, Hf–Na 4.7 per nm² at 3.57 Å", "structure": {"cell_A": [[4.601, 0.0, 0.0], [0.0, 4.601, 0.0], [0.0, 0.0, 50.4]], "symbols": "I Na Na Na O Na I I Na Na Na O Na I I Na Na Na O Na I Hf N Hf N Hf N Hf N Hf N Hf N Hf N Hf N Hf N Hf N Hf N Hf N", "substrate_atoms": 21, "positions_from_the_learned_potential_A": [[2.3, 2.3, 7.6], [0.0, 4.6, 7.8], [2.31, 0.0, 10.02], [4.6, 2.3, 10.03], [0.0, 0.0, 10.03], [0.0, 0.0, 12.28], [2.3, 2.3, 12.42], [0.0, 0.0, 15.49], [2.3, 2.3, 15.64], [0.0, 2.3, 17.9], [2.3, 0.0, 17.9], [2.3, 2.3, 17.9], [2.3, 2.3, 20.15], [0.0, 0.0, 20.3], [2.3, 2.3, 23.37], [0.0, 0.0, 23.52], [2.3, 4.59, 25.73], [4.59, 2.3, 25.74], [4.6, 0.0, 25.79], [0.01, 0.0, 28.0], [2.3, 2.31, 28.29], [4.59, 2.31, 42.62], [4.59, 0.01, 42.8], [4.59, 0.01, 40.47], [4.59, 2.31, 40.5], [4.59, 2.31, 38.23], [4.59, 0.01, 38.23], [4.59, 0.01, 35.98], [4.59, 2.31, 36.02], [4.59, 2.31, 33.76], [4.59, 0.01, 33.73], [4.59, 0.01, 31.64], [4.59, 2.31, 31.47], [2.29, 0.01, 42.62], [2.29, 2.31, 42.8], [2.29, 2.31, 40.47], [2.29, 0.01, 40.5], [2.29, 0.01, 38.23], [2.29, 2.31, 38.23], [2.29, 2.31, 35.98], [2.29, 0.01, 36.02], [2.29, 0.01, 33.76], [2.29, 2.31, 33.7], [2.29, 2.31, 31.54], [2.29, 0.01, 31.47]], "relaxed_positions_A": [[2.3, 2.3, 7.6], [0.0, 4.6, 7.8], [2.31, 0.0, 10.02], [4.6, 2.3, 10.03], [0.0, 0.0, 10.03], [0.0, 0.0, 12.28], [2.3, 2.3, 12.42], [0.0, 0.0, 15.49], [2.3, 2.3, 15.64], [0.0, 2.3, 17.9], [2.3, 0.0, 17.9], [2.3, 2.3, 17.9], [2.3, 2.3, 20.15], [0.0, 0.0, 20.3], [2.3, 2.3, 23.37], [0.0, 0.0, 23.52], [2.3, 4.6, 25.79], [4.6, 2.3, 25.79], [4.6, 0.0, 25.78], [0.0, 0.0, 28.02], [2.3, 2.3, 28.29], [4.6, 2.31, 42.57], [4.6, 0.01, 42.75], [4.6, 0.01, 40.43], [4.6, 2.31, 40.45], [4.59, 2.31, 38.19], [4.59, 0.01, 38.19], [4.59, 0.01, 35.93], [4.59, 2.31, 36.02], [4.59, 2.31, 33.78], [4.59, 0.01, 33.66], [4.59, 0.01, 31.6], [4.59, 2.31, 31.47], [2.3, 0.01, 42.57], [2.3, 2.31, 42.75], [2.29, 2.31, 40.43], [2.29, 0.01, 40.45], [2.29, 0.01, 38.19], [2.29, 2.31, 38.19], [2.29, 2.31, 35.92], [2.29, 0.01, 36.02], [2.29, 0.01, 33.78], [2.29, 2.31, 33.66], [2.29, 2.31, 31.54], [2.29, 0.01, 31.47]], "largest_force_eV_per_A": 0.062}, "run_times": ["structure search with the learned potential PET-MAD and D3 (45 atoms): 80 s on 16 vCPUs (AMD EPYC).", "r²SCAN+rVV10 potentials and edges of a bulk crystal in our DFT code (7 atoms): 6 s on 16 vCPUs (Intel Xeon).", "HSE06 band edges of a bulk crystal in our DFT code (7 atoms): 10 s on 16 vCPUs (AMD EPYC).", "r²SCAN+rVV10 relaxation of a slab in our DFT code, 3 runs (21 to 45 atoms): 14 to 78 s each on 16 vCPUs (AMD EPYC).", "r²SCAN+rVV10 single point of a slab in our DFT code, 3 runs (21 to 45 atoms): 22 to 106 s each on 16 vCPUs (AMD EPYC, Intel Xeon)."]}